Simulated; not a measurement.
{"material": "Pmc2₁ InGaN₂(010) [wurtzite (10-10)] on Pbcn MgNb₂O₆(100)", "family": "junctions of semiconductors and insulators", "design": {"substrate": "MgNb2O6", "film": "InGaN2", "fit": 1}, "method": "One abrupt interface between two stoichiometric slabs in vacuum, at 0 K, with the film strained to the substrate. Indices are on the axes of each space group's standard setting. Each crystal was relaxed beforehand in r²SCAN+rVV10 in VASP. The learned potential PET-MAD ranked its faces and endings, and with D3 chose the arrangement, and but for magnetic metals and some other magnets set the film's thinning and inner displacements and each slab's far face, which DFT holds as they are. r²SCAN+rVV10 in our DFT code (PAW, 480 eV, dipole correction) relaxed up to 6 Å on each side of the interface, and the same atoms of each slab alone, for up to three pairs of endings. The values are those of the pair with the highest work of separation less the cost of its two cuts, which is the potential's less what the bare slabs gain in DFT. Band edges are those of the unstrained bulk crystals in HSE06, plus any spin–orbit shift from r²SCAN in VASP, lined up by the atoms' potentials in each slab's middle, and followed to the interface along any field there.", "check_against_measurements": {"summary": "The valence offsets were compared with published measurements on 103 pairs, whatever face was measured, and the conduction offsets on 40, many of them derived from measured gaps. They were 0.91 and 0.93 eV off (root mean square). Half of the valence offsets were within 0.38 eV, but 19 missed by over 1 eV, and the worst by 3.9 eV. Sorted afterwards, those with a face that is said to be made neutral by a partly filled plane, or with a warning of a field, did no better than predicting no change, and those with a gap of over 6 eV were about 1.2 eV off. The work and the dipole are unchecked. About a fifth of the library was added after this comparison: most of its magnets, ordered alloys and semimetals, every crystal of over 24 atoms, and those with Pr, Nd or a noble gas.", "properties": {"valence offset": {"bar": "missed, with a mean error in a change of 0.92 eV, against a bar of 0.35 and 1.76 for predicting no change", "least_change_taken_as_resolved": "0.95 eV"}, "conduction offset": {"bar": "missed, with a mean error in a change of 0.70 eV, against a bar of 0.35 and 1.42 for predicting no change", "least_change_taken_as_resolved": "0.95 eV"}}}, "warnings": ["Under this face, InGaN₂'s ordered cell has planes with unlike shares of In and Ga, where a random alloy's are alike. So its bare levels and the values belong to this ordering and ending, and needn't be the alloy's.", "Only those faces of MgNb₂O₆ that have small cells were tried, so it may have one of lower energy.", "InGaN₂ is a small ordered cell, which stands for a crystal whose mixed atoms are usually disordered. Its gap and band edges may differ from a random one's by a few tenths of an eV.", "Nothing tests how far the two crystals would react in time, or whether this interface could be grown. Other faces, endings or oxygen contents can give very different values."], "caution": "Some of these results are doubtful; see the notes after them.", "substrate": {"formula": "MgNb2O6", "space_group": "Pbcn", "lattice_lengths_A": [14.157, 5.684, 5.014], "face": "(100)", "cells_in_the_ending": 1, "outer_planes_before_relaxing": "Mg, O₄ at 1.2 Å, Nb₂ at 2.3 Å (the cut goes through a plane of Mg₂, and leaves it partly filled, with Mg)", "on_the_relaxed_bare_face": "each element's outermost atom lies at a depth of 0.0 Å for Mg, 0.4 Å for O and 1.5 Å for Nb", "hse06_gap_eV": 5.18, "r2scan_rvv10_gap_without_spin_orbit_coupling_eV": 4.09, "spin_orbit_coupling_included": true, "bare_ionisation_energy_eV": 6.73, "bare_electron_affinity_eV": 1.55}, "film": {"formula": "InGaN2", "space_group": "Pmc2_1", "lattice_lengths_A": [3.341, 5.848, 5.45], "face": "(010)", "cells_in_the_ending": 1, "outer_planes_before_relaxing": "InN, GaN at 1.0 Å, GaN at 2.8 Å", "on_the_relaxed_bare_face": "each element's outermost atom lies at a depth of 0.0 Å for N, 0.2 Å for In and 0.8 Å for Ga", "note": "The lattice lengths are the unstrained crystal's, and the bare levels the strained film's.", "hse06_gap_eV": 1.59, "r2scan_rvv10_gap_without_spin_orbit_coupling_eV": 0.82, "spin_orbit_coupling_included": true, "bare_ionisation_energy_eV": 5.93, "bare_electron_affinity_eV": 4.34}, "fit": "3 cells of InGaN₂(010) on 2 of MgNb₂O₆(100), with [001] along [010], in 57.0 Å² and 204 atoms; the film is strained by +4.3% and +0.1% in the plane and −1.3% along its normal", "values": {"valence_offset_eV": 2.17, "conduction_offset_eV": -1.42, "work_of_separation_J_per_m2": 1.84, "shortest_distance_across_A": 1.98, "interface_dipole_eV": 1.36, "alignment": "straddling (type I), with the lower conduction edge in InGaN₂ and the higher valence edge in InGaN₂"}, "standard_errors": {}, "definitions": {"valence_offset_eV": "The film's valence edge less the substrate's.", "conduction_offset_eV": "The film's conduction edge less the substrate's.", "work_of_separation_J_per_m2": "The energy to part the interface into two relaxed slabs, with the film still strained.", "shortest_distance_across_A": "The shortest distance between an atom of the substrate and one of the film.", "interface_dipole_eV": "How far joining raises the film's levels against the substrate's, from where a common vacuum level puts them."}, "search": ["the learned potential PET-MAD, with D3's dispersion, relaxed 32 placings of 2 pairs of endings, and has a work of separation of 1.77 J/m² for this one", "MgNb₂O₆ ends, before relaxing and in one cell of its face, in Mg, O₄ at 1.2 Å, Nb₂ at 2.3 Å (the cut goes through a plane of Mg₂, and leaves it partly filled, with Mg)", "InGaN₂ ends, before relaxing and in one cell of its face, in InN, GaN at 1.0 Å, GaN at 2.8 Å", "InGaN₂'s indices are on its ordered cell's axes, and its (010) is the (10-10) face of its parent wurtzite"], "other_endings": ["in the same DFT with InGaN₂ ending in GaN, InN at 1.0 Å, which ranks 0.26 J/m² behind: valence offset +1.74 eV, conduction offset −1.84 eV, dipole +1.49 eV and work of separation 1.53 J/m², with a bare ionisation energy of 6.48 eV for InGaN₂ and N–Mg nearest across (its joined cell's furthest atom, of Mg, moved 0.73 Å)"], "bonding": "shortest distance across 1.98 Å (N–Mg, the film's atom first); contacts within 1.17 times their covalent radii and 0.7 Å of both atoms' shortest: N–Mg 5.3 per nm² at 1.98–2.28 Å, In–O 3.5 per nm² at 2.32–2.33 Å, Ga–Mg 1.8 per nm² at 2.57 Å", "structure": {"cell_A": [[0.0, 5.684, 0.0], [-10.029, 0.0, 0.0], [0.0, 0.0, 56.0]], "symbols": "Mg O O O O Nb Nb O O O O Nb Nb O O O O Mg Mg O O O O Nb Nb O O O O Nb Nb O O O O Mg Mg O O O O Nb Nb O O O O Nb Nb O O O O Mg Mg O O O O Nb Nb O O O O Nb Nb O O O O Mg Mg O O O O Nb Nb O O O O Nb Nb O O O O Mg Mg O O O O Nb Nb O O O O Nb Nb O O O O Mg In N Ga N N Ga N In In N Ga N N Ga N In In N Ga N N Ga N In In N Ga N N Ga N In In N Ga N N Ga N In In N Ga N N Ga N In In N Ga N N Ga N In In N Ga N N Ga N In In N Ga N N Ga N In In N Ga N N Ga N In In N Ga N N Ga N In In N Ga N N Ga N In", "substrate_atoms": 108, "positions_from_the_learned_potential_A": [[-1.02, 4.14, 6.6], [-1.82, 2.43, 6.94], [-4.35, 3.43, 7.12], [-4.96, 0.31, 7.16], [-2.35, 5.32, 7.22], [-1.31, 1.19, 8.11], [-3.79, 4.66, 8.28], [-2.96, 0.81, 9.34], [-0.44, 4.96, 9.42], [-0.4, 2.15, 9.56], [-2.89, 3.56, 9.6], [-3.78, 1.8, 10.79], [-1.26, 3.89, 10.8], [-2.15, 2.24, 11.7], [-4.65, 3.44, 11.7], [-4.57, 0.64, 11.93], [-2.07, 5.04, 11.93], [-1.25, 0.94, 13.05], [-3.76, 4.75, 13.05], [-0.44, 5.04, 14.17], [-2.95, 0.64, 14.17], [-2.87, 3.44, 14.39], [-0.36, 2.24, 14.39], [-1.24, 3.89, 15.3], [-3.75, 1.79, 15.3], [-4.61, 3.54, 16.5], [-2.1, 2.14, 16.5], [-2.1, 4.98, 16.67], [-4.61, 0.7, 16.67], [-3.75, 4.64, 17.87], [-1.24, 1.05, 17.87], [-0.36, 5.08, 18.78], [-2.87, 0.6, 18.78], [-2.95, 3.49, 19.01], [-0.44, 2.2, 19.01], [-3.76, 1.9, 20.13], [-1.25, 3.78, 20.13], [-2.07, 2.2, 21.25], [-4.57, 3.49, 21.25], [-4.65, 0.6, 21.47], [-2.15, 5.08, 21.47], [-1.25, 1.05, 22.38], [-3.78, 4.65, 22.36], [-2.92, 0.72, 23.63], [-0.37, 4.99, 23.55], [-0.41, 2.04, 23.82], [-2.93, 3.54, 23.74], [-3.75, 1.84, 24.96], [-1.25, 3.9, 24.91], [-2.27, 2.48, 25.96], [-4.75, 3.46, 25.79], [-4.31, 0.85, 26.45], [-1.89, 5.15, 25.99], [-3.62, 4.71, 26.71], [-6.03, 4.14, 6.6], [-6.83, 2.43, 6.94], [-9.36, 3.43, 7.12], [-9.98, 0.31, 7.16], [-7.37, 5.32, 7.22], [-6.32, 1.19, 8.11], [-8.81, 4.66, 8.28], [-7.97, 0.81, 9.34], [-5.46, 4.96, 9.42], [-5.41, 2.15, 9.56], [-7.9, 3.56, 9.6], [-8.8, 1.8, 10.79], [-6.28, 3.89, 10.8], [-7.16, 2.24, 11.7], [-9.67, 3.44, 11.7], [-9.59, 0.64, 11.93], [-7.08, 5.04, 11.93], [-6.27, 0.94, 13.05], [-8.78, 4.75, 13.05], [-5.46, 5.04, 14.17], [-7.96, 0.64, 14.17], [-7.88, 3.44, 14.39], [-5.37, 2.24, 14.39], [-6.26, 3.89, 15.3], [-8.77, 1.79, 15.3], [-9.63, 3.54, 16.5], [-7.12, 2.14, 16.5], [-7.12, 4.98, 16.67], [-9.63, 0.7, 16.67], [-8.77, 4.64, 17.87], [-6.26, 1.05, 17.87], [-5.37, 5.08, 18.78], [-7.88, 0.6, 18.78], [-7.96, 3.49, 19.01], [-5.46, 2.2, 19.01], [-8.78, 1.9, 20.13], [-6.27, 3.78, 20.13], [-7.08, 2.2, 21.25], [-9.59, 3.49, 21.25], [-9.67, 0.6, 21.47], [-7.16, 5.08, 21.47], [-6.29, 1.05, 22.39], [-8.78, 4.63, 22.37], [-7.95, 0.69, 23.6], [-5.41, 4.99, 23.58], [-5.44, 2.08, 23.8], [-7.94, 3.46, 23.71], [-8.76, 1.72, 25.05], [-6.37, 3.93, 24.89], [-7.25, 2.35, 26.0], [-9.63, 3.42, 25.76], [-9.49, 0.81, 26.49], [-7.16, 5.17, 25.88], [-8.74, 4.65, 27.01], [-0.34, 4.89, 49.16], [-0.34, 1.24, 49.4], [-2.01, 1.82, 48.61], [-2.01, 3.81, 48.43], [-2.01, 0.94, 46.76], [-2.01, 4.65, 46.59], [-0.34, 4.01, 45.77], [-0.33, 1.79, 45.72], [-0.34, 4.65, 43.7], [-0.34, 1.18, 43.63], [-2.01, 1.8, 42.74], [-2.01, 3.79, 42.65], [-2.01, 0.95, 40.98], [-2.01, 4.64, 40.89], [-0.34, 4.02, 40.0], [-0.34, 1.81, 39.94], [-0.34, 4.65, 37.92], [-0.34, 1.18, 37.86], [-2.01, 1.8, 36.97], [-2.01, 3.79, 36.88], [-2.01, 0.95, 35.2], [-2.01, 4.64, 35.11], [-0.34, 4.02, 34.22], [-0.34, 1.81, 34.16], [-0.37, 4.66, 32.19], [-0.35, 1.18, 32.08], [-2.0, 1.8, 31.16], [-1.99, 3.79, 31.1], [-1.99, 0.95, 29.33], [-1.92, 4.61, 29.29], [-0.2, 4.02, 28.53], [-0.29, 1.86, 28.36], [-3.68, 4.89, 49.16], [-3.68, 1.24, 49.4], [-5.35, 1.82, 48.61], [-5.35, 3.81, 48.43], [-5.35, 0.94, 46.76], [-5.35, 4.65, 46.59], [-3.68, 4.01, 45.77], [-3.68, 1.79, 45.72], [-3.68, 4.65, 43.7], [-3.68, 1.18, 43.63], [-5.35, 1.8, 42.74], [-5.35, 3.79, 42.65], [-5.35, 0.95, 40.98], [-5.35, 4.64, 40.89], [-3.68, 4.02, 40.0], [-3.68, 1.81, 39.94], [-3.68, 4.65, 37.92], [-3.68, 1.18, 37.86], [-5.35, 1.8, 36.97], [-5.35, 3.79, 36.88], [-5.35, 0.95, 35.2], [-5.35, 4.64, 35.11], [-3.68, 4.02, 34.22], [-3.68, 1.81, 34.16], [-3.67, 4.64, 32.12], [-3.67, 1.18, 32.06], [-5.36, 1.81, 31.19], [-5.36, 3.8, 31.11], [-5.38, 0.97, 29.39], [-5.42, 4.64, 29.31], [-3.68, 4.02, 28.57], [-3.7, 1.88, 28.41], [-7.02, 4.89, 49.16], [-7.02, 1.24, 49.4], [-8.69, 1.82, 48.61], [-8.69, 3.81, 48.43], [-8.69, 0.94, 46.76], [-8.69, 4.65, 46.59], [-7.02, 4.01, 45.77], [-7.02, 1.79, 45.72], [-7.02, 4.65, 43.7], [-7.02, 1.18, 43.63], [-8.69, 1.8, 42.74], [-8.69, 3.79, 42.65], [-8.69, 0.95, 40.98], [-8.69, 4.64, 40.89], [-7.02, 4.02, 40.0], [-7.02, 1.81, 39.94], [-7.02, 4.65, 37.92], [-7.02, 1.18, 37.86], [-8.69, 1.8, 36.97], [-8.69, 3.79, 36.88], [-8.69, 0.95, 35.2], [-8.69, 4.64, 35.11], [-7.02, 4.02, 34.22], [-7.02, 1.81, 34.16], [-6.98, 4.66, 32.19], [-7.01, 1.18, 32.09], [-8.69, 1.8, 31.23], [-8.69, 3.77, 31.29], [-8.67, 0.95, 29.45], [-8.69, 4.62, 29.58], [-7.14, 4.07, 28.55], [-7.03, 1.95, 28.41]], "relaxed_positions_A": [[-1.02, 4.14, 6.6], [-1.82, 2.43, 6.94], [-4.35, 3.43, 7.12], [-4.96, 0.31, 7.16], [-2.35, 5.32, 7.22], [-1.31, 1.19, 8.11], [-3.79, 4.66, 8.28], [-2.96, 0.81, 9.34], [-0.44, 4.96, 9.42], [-0.4, 2.15, 9.56], [-2.89, 3.56, 9.6], [-3.78, 1.8, 10.79], [-1.26, 3.89, 10.8], [-2.15, 2.24, 11.7], [-4.65, 3.44, 11.7], [-4.57, 0.64, 11.93], [-2.07, 5.04, 11.93], [-1.25, 0.94, 13.05], [-3.76, 4.75, 13.05], [-0.44, 5.04, 14.17], [-2.95, 0.64, 14.17], [-2.87, 3.44, 14.39], [-0.36, 2.24, 14.39], [-1.24, 3.89, 15.3], [-3.75, 1.79, 15.3], [-4.61, 3.54, 16.5], [-2.1, 2.14, 16.5], [-2.1, 4.98, 16.67], [-4.61, 0.7, 16.67], [-3.75, 4.64, 17.87], [-1.24, 1.05, 17.87], [-0.36, 5.08, 18.78], [-2.87, 0.6, 18.78], [-2.95, 3.49, 19.01], [-0.44, 2.2, 19.01], [-3.76, 1.9, 20.13], [-1.25, 3.78, 20.13], [-2.07, 2.2, 21.25], [-4.57, 3.49, 21.25], [-4.65, 0.6, 21.47], [-2.15, 5.08, 21.47], [-1.25, 1.05, 22.39], [-3.78, 4.65, 22.37], [-2.91, 0.71, 23.63], [-0.37, 4.99, 23.56], [-0.4, 2.05, 23.81], [-2.92, 3.54, 23.74], [-3.75, 1.84, 24.97], [-1.24, 3.89, 24.92], [-2.22, 2.42, 25.93], [-4.73, 3.47, 25.78], [-4.31, 0.85, 26.45], [-1.9, 5.12, 26.01], [-3.65, 4.73, 26.75], [-6.03, 4.14, 6.6], [-6.83, 2.43, 6.94], [-9.36, 3.43, 7.12], [-9.98, 0.31, 7.16], [-7.37, 5.32, 7.22], [-6.32, 1.19, 8.11], [-8.81, 4.66, 8.28], [-7.97, 0.81, 9.34], [-5.46, 4.96, 9.42], [-5.41, 2.15, 9.56], [-7.9, 3.56, 9.6], [-8.8, 1.8, 10.79], [-6.28, 3.89, 10.8], [-7.16, 2.24, 11.7], [-9.67, 3.44, 11.7], [-9.59, 0.64, 11.93], [-7.08, 5.04, 11.93], [-6.27, 0.94, 13.05], [-8.78, 4.75, 13.05], [-5.46, 5.04, 14.17], [-7.96, 0.64, 14.17], [-7.88, 3.44, 14.39], [-5.37, 2.24, 14.39], [-6.26, 3.89, 15.3], [-8.77, 1.79, 15.3], [-9.63, 3.54, 16.5], [-7.12, 2.14, 16.5], [-7.12, 4.98, 16.67], [-9.63, 0.7, 16.67], [-8.77, 4.64, 17.87], [-6.26, 1.05, 17.87], [-5.37, 5.08, 18.78], [-7.88, 0.6, 18.78], [-7.96, 3.49, 19.01], [-5.46, 2.2, 19.01], [-8.78, 1.9, 20.13], [-6.27, 3.78, 20.13], [-7.08, 2.2, 21.25], [-9.59, 3.49, 21.25], [-9.67, 0.6, 21.47], [-7.16, 5.08, 21.47], [-6.28, 1.05, 22.39], [-8.78, 4.63, 22.38], [-7.93, 0.69, 23.6], [-5.4, 4.99, 23.58], [-5.42, 2.08, 23.79], [-7.93, 3.47, 23.7], [-8.76, 1.71, 25.05], [-6.37, 3.92, 24.9], [-7.23, 2.33, 25.97], [-9.62, 3.43, 25.76], [-9.49, 0.8, 26.48], [-7.14, 5.15, 25.9], [-8.73, 4.65, 27.03], [-0.34, 4.87, 49.19], [-0.34, 1.22, 49.43], [-2.01, 1.8, 48.65], [-2.01, 3.79, 48.46], [-2.01, 0.92, 46.79], [-2.01, 4.63, 46.63], [-0.34, 3.99, 45.8], [-0.34, 1.77, 45.76], [-0.34, 4.63, 43.73], [-0.34, 1.16, 43.67], [-2.01, 1.78, 42.78], [-2.01, 3.77, 42.69], [-2.01, 0.93, 41.01], [-2.01, 4.62, 40.92], [-0.34, 4.0, 40.03], [-0.34, 1.79, 39.97], [-0.34, 4.63, 37.96], [-0.34, 1.16, 37.89], [-2.01, 1.78, 37.0], [-2.01, 3.77, 36.91], [-2.01, 0.93, 35.24], [-2.01, 4.62, 35.15], [-0.34, 4.0, 34.26], [-0.34, 1.79, 34.19], [-0.38, 4.64, 32.22], [-0.35, 1.15, 32.1], [-2.0, 1.79, 31.19], [-2.0, 3.77, 31.12], [-1.99, 0.93, 29.36], [-1.93, 4.59, 29.32], [-0.21, 4.0, 28.54], [-0.31, 1.84, 28.38], [-3.68, 4.87, 49.19], [-3.68, 1.22, 49.43], [-5.35, 1.8, 48.65], [-5.35, 3.79, 48.46], [-5.35, 0.92, 46.79], [-5.35, 4.63, 46.63], [-3.68, 3.99, 45.8], [-3.68, 1.77, 45.76], [-3.68, 4.63, 43.73], [-3.68, 1.16, 43.67], [-5.35, 1.78, 42.78], [-5.35, 3.77, 42.69], [-5.35, 0.93, 41.01], [-5.35, 4.62, 40.92], [-3.68, 4.0, 40.03], [-3.68, 1.79, 39.97], [-3.68, 4.63, 37.96], [-3.68, 1.16, 37.89], [-5.35, 1.78, 37.0], [-5.35, 3.77, 36.91], [-5.35, 0.93, 35.24], [-5.35, 4.62, 35.15], [-3.68, 4.0, 34.26], [-3.68, 1.79, 34.19], [-3.68, 4.62, 32.15], [-3.68, 1.16, 32.08], [-5.36, 1.79, 31.22], [-5.37, 3.78, 31.14], [-5.39, 0.95, 29.42], [-5.43, 4.62, 29.34], [-3.68, 4.0, 28.59], [-3.71, 1.87, 28.46], [-7.03, 4.87, 49.19], [-7.03, 1.22, 49.43], [-8.7, 1.8, 48.65], [-8.7, 3.79, 48.46], [-8.7, 0.92, 46.79], [-8.7, 4.63, 46.63], [-7.03, 3.99, 45.8], [-7.02, 1.77, 45.76], [-7.02, 4.63, 43.73], [-7.02, 1.16, 43.67], [-8.7, 1.78, 42.78], [-8.7, 3.77, 42.69], [-8.7, 0.93, 41.01], [-8.7, 4.62, 40.92], [-7.02, 4.0, 40.03], [-7.02, 1.79, 39.97], [-7.02, 4.63, 37.96], [-7.02, 1.16, 37.89], [-8.7, 1.78, 37.0], [-8.7, 3.77, 36.91], [-8.7, 0.93, 35.24], [-8.7, 4.62, 35.15], [-7.02, 4.0, 34.26], [-7.02, 1.79, 34.19], [-6.99, 4.64, 32.22], [-7.02, 1.16, 32.12], [-8.7, 1.78, 31.25], [-8.7, 3.75, 31.32], [-8.69, 0.93, 29.47], [-8.7, 4.59, 29.61], [-7.15, 4.04, 28.56], [-7.04, 1.93, 28.47]], "largest_force_eV_per_A": 0.016}, "notes_on_the_results": {"warnings": ["MgNb₂O₆'s bare levels, and so the dipole, are those of its partly filled plane, and may be far from a real surface's. So may the line-up, where the crystals hardly bond."]}, "run_times": ["structure search with the learned potential PET-MAD and D3 (204 atoms): 384 s on 16 vCPUs (AMD EPYC).", "r²SCAN+rVV10 potentials and edges of a bulk crystal in our DFT code, 2 runs (8 to 36 atoms): 4 to 7 s each on 16 vCPUs (AMD EPYC).", "HSE06 band edges of a bulk crystal in our DFT code (36 atoms): 15 s on 60 vCPUs (AMD EPYC).", "HSE06 band edges of a bulk crystal in our DFT code (8 atoms): 22 s on 16 vCPUs (AMD EPYC).", "r²SCAN+rVV10 relaxation of a slab in our DFT code, 5 runs (96 to 204 atoms): 130 to 1,004 s each on 16 vCPUs (Intel Xeon).", "r²SCAN+rVV10 single point of a slab in our DFT code, 5 runs (96 to 204 atoms): 37 to 343 s each on 16 vCPUs (AMD EPYC, Intel Xeon)."]}